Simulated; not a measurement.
{"formula": "Hf2Ti3Ir", "space_group": "P6_3/mmc", "property": "a calculation that gave no result", "of": {"calculation": "magnetocrystalline anisotropy", "settings": {"functional": "r2SCAN", "self-consistent": false}}, "method": {"name": "magnetocrystalline anisotropy, for the crystal as relaxed in r²SCAN", "program": "dft"}, "caution": "The crystal's structure or ground state is in some doubt; see the notes after the results.", "structure": {"cell": {"a": 5.51, "c": 8.222}, "sites": [["Hf", "4f", "1/3", "2/3", 0.0643], ["Ti", "6h", 0.831, 0.662, 0.25], ["Ir", "2a", 0, 0, 0]], "relaxed_in": "r²SCAN", "starting_structure": "a guess, made by putting other elements into another crystal's structure, and relaxing or resizing it with learned potentials"}, "ground_state": {"method": "r²SCAN", "program": "dft", "energy_above_hull_meV_per_atom": 0, "magnetic_order": "ferromagnetic", "kind_of_order_is_decided_in_this_method": false}, "notes_on_the_results": {"notes": ["The anisotropy is not settled, since the spins' response to spin–orbit coupling could not be solved.", "The remaining notes are on the crystal's structure and ground state.", "The magnetic order is undecided, since the lowest states are too close to rank with confidence. DFT often gives a metal weak moments that the real one lacks, so this one's may not be real.", "The moments vanish in a run with spin–orbit coupling, so the magnetic order that is given may exist only without it."]}, "run_times": {"this_calculation": ["r²SCAN single point with force-theorem magnetic anisotropy, stopped by an error (12 atoms, 245 k-points, spin-polarised): 43 s on 16 vCPUs (AMD EPYC)."]}}